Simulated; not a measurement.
{"material": "F-43m AlSb(110) on Pm-3m LaAlO₃(110)", "family": "junctions of semiconductors and insulators", "design": {"substrate": "LaAlO3 Pm-3m", "film": "AlSb", "fit": 1}, "method": "One abrupt interface between two stoichiometric slabs in vacuum, at 0 K, with the film strained to the substrate. Indices are on the axes of each space group's standard setting. Each crystal was relaxed beforehand in r²SCAN+rVV10 in VASP. The learned potential PET-MAD ranked its faces and endings, and with D3 chose the arrangement, and but for magnetic metals and some other magnets set the film's thinning and inner displacements and each slab's far face, which DFT holds as they are. r²SCAN+rVV10 in our DFT code (PAW, 480 eV, dipole correction) relaxed up to 6 Å on each side of the interface, and the same atoms of each slab alone, for up to three pairs of endings. The values are those of the pair with the highest work of separation less the cost of its two cuts, which is the potential's less what the bare slabs gain in DFT. Band edges are those of the unstrained bulk crystals in HSE06, plus any spin–orbit shift from r²SCAN in VASP, lined up by the atoms' potentials in each slab's middle, and followed to the interface along any field there.", "check_against_measurements": {"summary": "The valence offsets were compared with published measurements on 103 pairs, whatever face was measured, and the conduction offsets on 40, many of them derived from measured gaps. They were 0.91 and 0.93 eV off (root mean square). Half of the valence offsets were within 0.38 eV, but 19 missed by over 1 eV, and the worst by 3.9 eV. Sorted afterwards, those with a face that is said to be made neutral by a partly filled plane, or with a warning of a field, did no better than predicting no change, and those with a gap of over 6 eV were about 1.2 eV off. The work and the dipole are unchecked. About a fifth of the library was added after this comparison: most of its magnets, ordered alloys and semimetals, every crystal of over 24 atoms, and those with Pr, Nd or a noble gas.", "properties": {"valence offset": {"bar": "missed, with a mean error in a change of 0.92 eV, against a bar of 0.35 and 1.76 for predicting no change", "least_change_taken_as_resolved": "0.95 eV"}, "conduction offset": {"bar": "missed, with a mean error in a change of 0.70 eV, against a bar of 0.35 and 1.42 for predicting no change", "least_change_taken_as_resolved": "0.95 eV"}}}, "known_limit": "Our DFT code often warns that a k-mesh, which is shifted off Γ, lacks the crystal's symmetry. For 107 bulk crystals with that warning, the HSE06 gaps were within 0.1 eV of VASP's. Its effect on the slabs is untested.", "warnings": ["Nothing tests how far the two crystals would react in time, or whether this interface could be grown. Other faces, endings or oxygen contents can give very different values."], "caution": "Some of these results are doubtful; see the notes after them.", "substrate": {"formula": "LaAlO3", "space_group": "Pm-3m", "lattice_lengths_A": [3.775, 3.775, 3.775], "face": "(110)", "cells_in_the_ending": 1, "outer_planes_before_relaxing": "O, LaAlO at 1.3 Å, O₂ at 2.7 Å (the cut goes through a plane of O₂, and leaves it partly filled, with O)", "on_the_relaxed_bare_face": "each element's outermost atom lies at a depth of 0.0 Å for O, 0.9 Å for La and 1.1 Å for Al", "hse06_gap_eV": 4.87, "r2scan_rvv10_gap_without_spin_orbit_coupling_eV": 4.0, "spin_orbit_coupling_included": true, "bare_ionisation_energy_eV": 7.39, "bare_electron_affinity_eV": 2.52}, "film": {"formula": "AlSb", "space_group": "F-43m", "lattice_lengths_A": [6.165, 6.165, 6.165], "face": "(110)", "cells_in_the_ending": 1, "outer_planes_before_relaxing": "AlSb, AlSb at 2.2 Å", "on_the_relaxed_bare_face": "each element's outermost atom lies at a depth of 0.0 Å for Sb and 0.8 Å for Al", "note": "The lattice lengths are the unstrained crystal's, and the bare levels the strained film's.", "hse06_gap_eV": 1.55, "r2scan_rvv10_gap_without_spin_orbit_coupling_eV": 1.45, "spin_orbit_coupling_included": true, "bare_ionisation_energy_eV": 5.06, "bare_electron_affinity_eV": 3.5}, "fit": "3 cells of AlSb(110) on 4 of LaAlO₃(110), with [1-1-2] along [001], in 80.6 Å² and 206 atoms; the film is strained by +0.0% and +0.0% in the plane and +0.1% along its normal", "values": {"valence_offset_eV": 3.22, "conduction_offset_eV": -0.1, "work_of_separation_J_per_m2": 0.83, "shortest_distance_across_A": 1.75, "interface_dipole_eV": 0.88, "alignment": "between types I and II, as the two conduction edges are nearly level"}, "standard_errors": {}, "definitions": {"valence_offset_eV": "The film's valence edge less the substrate's.", "conduction_offset_eV": "The film's conduction edge less the substrate's.", "work_of_separation_J_per_m2": "The energy to part the interface into two relaxed slabs, with the film still strained.", "shortest_distance_across_A": "The shortest distance between an atom of the substrate and one of the film.", "interface_dipole_eV": "How far joining raises the film's levels against the substrate's, from where a common vacuum level puts them."}, "search": ["the learned potential PET-MAD, with D3's dispersion, relaxed 32 placings, and has a work of separation of 0.94 J/m² for this one", "LaAlO₃ ends, before relaxing and in one cell of its face, in O, LaAlO at 1.3 Å, O₂ at 2.7 Å (the cut goes through a plane of O₂, and leaves it partly filled, with O)", "AlSb ends, before relaxing and in one cell of its face, in AlSb, AlSb at 2.2 Å"], "other_endings": [], "bonding": "shortest distance across 1.75 Å (Al–O, the film's atom first); contacts within 1.17 times their covalent radii and 0.7 Å of both atoms' shortest: Al–O 2.5 per nm² at 1.75–1.81 Å, Sb–Al 1.2 per nm² at 2.98 Å, Sb–La 3.7 per nm² at 3.32–3.60 Å", "structure": {"cell_A": [[7.55, 0.0, 0.0], [0.0, 10.677, 0.0], [0.0, 0.0, 56.0]], "symbols": "O La Al O O O La Al O O O La Al O O O La Al O O O La Al O O O La Al O O O La Al O O O La Al O O O La Al O O O La Al O O O La Al O O O La Al O O O La Al O O O La Al O O O La Al O O O La Al O O O La Al O O O La Al O O O La Al O O O La Al O O O La Al O O O La Al O O O La Al O O O La Al O O O La Al O O O La Al O O O La Al O O O La Al O O Al Sb Al Sb Al Sb Al Sb Al Sb Al Sb Al Sb Al Sb Al Sb Al Sb Al Sb Al Sb Al Sb Al Sb Al Sb Al Sb Al Sb Al Sb Al Sb Al Sb Al Sb Al Sb Al Sb Al Sb Al Sb Al Sb Al Sb Al Sb Al Sb Al Sb Al Sb Al Sb Al Sb", "substrate_atoms": 140, "positions_from_the_learned_potential_A": [[1.89, 4.32, 7.04], [0.0, 5.28, 8.0], [1.89, 2.82, 8.11], [0.0, 2.53, 7.94], [1.89, 1.28, 9.24], [1.89, 3.9, 9.56], [7.55, 2.65, 10.75], [1.89, 5.34, 10.72], [0.0, 5.36, 10.72], [1.89, 4.06, 12.13], [1.89, 1.38, 12.01], [0.0, 0.0, 13.4], [1.89, 2.67, 13.4], [0.0, 2.67, 13.4], [1.89, 1.33, 14.73], [1.89, 4.0, 14.73], [0.0, 2.67, 16.07], [1.89, 0.0, 16.07], [0.0, 0.0, 16.07], [1.89, 4.0, 17.4], [1.89, 1.33, 17.4], [0.0, 0.0, 18.73], [1.89, 2.67, 18.73], [0.0, 2.67, 18.73], [1.89, 1.37, 20.13], [1.89, 4.02, 20.08], [0.0, 2.65, 21.37], [1.88, 0.01, 21.42], [0.0, 0.03, 21.43], [1.8, 3.96, 22.7], [1.88, 1.28, 22.89], [0.02, 10.58, 24.14], [1.86, 2.75, 24.04], [7.53, 2.49, 24.22], [1.83, 4.14, 25.31], [1.89, 9.66, 7.04], [0.0, 10.61, 8.0], [1.89, 8.16, 8.11], [0.0, 7.87, 7.94], [1.89, 6.62, 9.24], [1.89, 9.23, 9.56], [7.55, 7.99, 10.75], [1.89, 0.0, 10.72], [0.0, 0.02, 10.72], [1.89, 9.4, 12.13], [1.89, 6.72, 12.01], [0.0, 5.34, 13.4], [1.89, 8.01, 13.4], [0.0, 8.01, 13.4], [1.89, 6.67, 14.73], [1.89, 9.34, 14.73], [0.0, 8.01, 16.07], [1.89, 5.34, 16.07], [0.0, 5.34, 16.07], [1.89, 9.34, 17.4], [1.89, 6.67, 17.4], [0.0, 5.34, 18.73], [1.89, 8.01, 18.73], [0.0, 8.01, 18.73], [1.91, 6.69, 20.14], [1.88, 9.36, 20.08], [7.53, 8.02, 21.36], [1.88, 5.32, 21.42], [7.55, 5.38, 21.43], [1.88, 9.34, 22.71], [1.89, 6.53, 22.94], [7.5, 5.36, 24.05], [1.9, 8.04, 23.94], [0.02, 7.93, 23.95], [1.95, 8.92, 25.47], [5.66, 4.32, 7.04], [3.78, 5.28, 8.0], [5.66, 2.82, 8.11], [3.78, 2.53, 7.94], [5.66, 1.28, 9.24], [5.66, 3.9, 9.56], [3.77, 2.65, 10.75], [5.66, 5.34, 10.72], [3.78, 5.36, 10.72], [5.66, 4.06, 12.13], [5.66, 1.38, 12.01], [3.77, 0.0, 13.4], [5.66, 2.67, 13.4], [3.77, 2.67, 13.4], [5.66, 1.33, 14.73], [5.66, 4.0, 14.73], [3.77, 2.67, 16.07], [5.66, 0.0, 16.07], [3.77, 0.0, 16.07], [5.66, 4.0, 17.4], [5.66, 1.33, 17.4], [3.77, 0.0, 18.73], [5.66, 2.67, 18.73], [3.77, 2.67, 18.73], [5.66, 1.39, 20.15], [5.66, 4.04, 20.06], [3.76, 2.66, 21.38], [5.68, 10.67, 21.4], [3.78, 0.02, 21.41], [5.74, 3.94, 22.69], [5.67, 1.21, 22.93], [3.82, 10.58, 24.0], [5.65, 2.73, 24.03], [3.76, 2.64, 24.0], [5.56, 4.05, 25.3], [5.66, 9.66, 7.04], [3.78, 10.61, 8.0], [5.66, 8.16, 8.11], [3.78, 7.87, 7.94], [5.66, 6.62, 9.24], [5.66, 9.23, 9.56], [3.77, 7.99, 10.75], [5.66, 0.0, 10.72], [3.78, 0.02, 10.72], [5.66, 9.4, 12.13], [5.66, 6.72, 12.01], [3.77, 5.34, 13.4], [5.66, 8.01, 13.4], [3.77, 8.01, 13.4], [5.66, 6.67, 14.73], [5.66, 9.34, 14.73], [3.77, 8.01, 16.07], [5.66, 5.34, 16.07], [3.77, 5.34, 16.07], [5.66, 9.34, 17.4], [5.66, 6.67, 17.4], [3.77, 5.34, 18.73], [5.66, 8.01, 18.73], [3.77, 8.01, 18.73], [5.64, 6.72, 20.15], [5.67, 9.4, 20.0], [3.8, 8.01, 21.36], [5.67, 5.33, 21.42], [3.77, 5.3, 21.49], [5.68, 9.2, 22.53], [5.66, 6.52, 22.93], [3.8, 5.3, 24.08], [5.68, 8.11, 24.05], [3.79, 7.94, 23.91], [5.71, 9.74, 24.98], [3.54, 8.65, 48.17], [5.82, 7.59, 48.96], [6.9, 8.35, 46.64], [6.9, 0.34, 46.5], [3.16, 8.37, 44.34], [5.69, 7.49, 44.38], [6.92, 8.36, 42.18], [6.92, 0.35, 42.18], [3.15, 8.36, 40.0], [5.66, 7.47, 40.0], [6.92, 8.36, 37.82], [6.92, 0.35, 37.82], [3.15, 8.36, 35.63], [5.66, 7.47, 35.63], [6.92, 8.36, 33.45], [6.92, 0.35, 33.45], [3.09, 8.34, 31.25], [5.62, 7.49, 31.25], [6.74, 8.13, 28.92], [6.82, 0.15, 29.15], [2.95, 8.68, 26.92], [5.39, 7.21, 26.72], [6.05, 5.09, 48.17], [0.79, 4.03, 48.96], [1.86, 4.79, 46.64], [1.87, 7.46, 46.5], [5.68, 4.81, 44.34], [0.65, 3.93, 44.38], [1.89, 4.8, 42.18], [1.89, 7.47, 42.18], [5.66, 4.8, 40.0], [0.63, 3.91, 40.0], [1.89, 4.8, 37.82], [1.89, 7.47, 37.82], [5.66, 4.8, 35.63], [0.63, 3.91, 35.63], [1.89, 4.8, 33.45], [1.89, 7.47, 33.45], [5.77, 4.85, 31.36], [0.71, 3.89, 31.21], [2.16, 4.96, 29.22], [1.8, 7.56, 29.04], [5.77, 4.61, 26.97], [0.86, 3.95, 27.16], [1.02, 1.53, 48.17], [3.3, 0.47, 48.96], [4.38, 1.23, 46.64], [4.39, 3.9, 46.5], [0.65, 1.25, 44.34], [3.17, 0.37, 44.38], [4.41, 1.24, 42.18], [4.41, 3.91, 42.18], [0.63, 1.24, 40.0], [3.15, 0.35, 40.0], [4.41, 1.24, 37.82], [4.41, 3.91, 37.82], [0.63, 1.24, 35.63], [3.15, 0.35, 35.63], [4.41, 1.24, 33.45], [4.41, 3.91, 33.45], [0.61, 1.2, 31.27], [3.11, 0.32, 31.35], [4.43, 1.29, 29.32], [4.59, 3.89, 29.2], [1.0, 1.4, 27.72], [3.35, 0.63, 27.05]], "relaxed_positions_A": [[1.89, 4.32, 7.04], [0.0, 5.28, 8.0], [1.89, 2.82, 8.11], [0.0, 2.53, 7.94], [1.89, 1.28, 9.24], [1.89, 3.9, 9.56], [7.55, 2.65, 10.75], [1.89, 5.34, 10.72], [0.0, 5.36, 10.72], [1.89, 4.06, 12.13], [1.89, 1.38, 12.01], [0.0, 0.0, 13.4], [1.89, 2.67, 13.4], [0.0, 2.67, 13.4], [1.89, 1.33, 14.73], [1.89, 4.0, 14.73], [0.0, 2.67, 16.07], [1.89, 0.0, 16.07], [0.0, 0.0, 16.07], [1.89, 4.0, 17.4], [1.89, 1.33, 17.4], [0.0, 0.0, 18.73], [1.89, 2.67, 18.73], [0.0, 2.67, 18.73], [1.88, 1.4, 20.15], [1.93, 4.09, 19.97], [-0.01, 2.65, 21.42], [1.87, 0.01, 21.43], [-0.0, -0.02, 21.38], [1.86, 3.82, 22.48], [1.78, 1.24, 22.94], [0.01, 10.57, 24.19], [1.9, 2.81, 23.99], [7.52, 2.65, 24.21], [2.01, 4.34, 24.94], [1.89, 9.66, 7.04], [0.0, 10.61, 8.0], [1.89, 8.16, 8.11], [0.0, 7.87, 7.94], [1.89, 6.62, 9.24], [1.89, 9.23, 9.56], [7.55, 7.99, 10.75], [1.89, 0.0, 10.72], [0.0, 0.02, 10.72], [1.89, 9.4, 12.13], [1.89, 6.72, 12.01], [0.0, 5.34, 13.4], [1.89, 8.01, 13.4], [0.0, 8.01, 13.4], [1.89, 6.67, 14.73], [1.89, 9.34, 14.73], [0.0, 8.01, 16.07], [1.89, 5.34, 16.07], [0.0, 5.34, 16.07], [1.89, 9.34, 17.4], [1.89, 6.67, 17.4], [0.0, 5.34, 18.73], [1.89, 8.01, 18.73], [0.0, 8.01, 18.73], [1.9, 6.73, 20.14], [1.92, 9.4, 20.05], [7.52, 7.96, 21.43], [1.87, 5.31, 21.4], [7.55, 5.31, 21.33], [1.88, 9.32, 22.71], [1.79, 6.51, 22.93], [7.54, 5.27, 24.31], [1.88, 8.03, 23.94], [-0.01, 8.0, 24.01], [1.94, 8.87, 25.48], [5.66, 4.32, 7.04], [3.78, 5.28, 8.0], [5.66, 2.82, 8.11], [3.78, 2.53, 7.94], [5.66, 1.28, 9.24], [5.66, 3.9, 9.56], [3.77, 2.65, 10.75], [5.66, 5.34, 10.72], [3.78, 5.36, 10.72], [5.66, 4.06, 12.13], [5.66, 1.38, 12.01], [3.77, 0.0, 13.4], [5.66, 2.67, 13.4], [3.77, 2.67, 13.4], [5.66, 1.33, 14.73], [5.66, 4.0, 14.73], [3.77, 2.67, 16.07], [5.66, 0.0, 16.07], [3.77, 0.0, 16.07], [5.66, 4.0, 17.4], [5.66, 1.33, 17.4], [3.77, 0.0, 18.73], [5.66, 2.67, 18.73], [3.77, 2.67, 18.73], [5.66, 1.37, 20.13], [5.62, 4.03, 20.06], [3.77, 2.67, 21.37], [5.68, 10.66, 21.41], [3.77, 0.08, 21.46], [5.69, 3.96, 22.72], [5.76, 1.22, 22.95], [3.8, 10.62, 24.05], [5.63, 2.76, 24.05], [3.77, 2.49, 23.96], [5.39, 4.02, 25.4], [5.66, 9.66, 7.04], [3.78, 10.61, 8.0], [5.66, 8.16, 8.11], [3.78, 7.87, 7.94], [5.66, 6.62, 9.24], [5.66, 9.23, 9.56], [3.77, 7.99, 10.75], [5.66, 0.0, 10.72], [3.78, 0.02, 10.72], [5.66, 9.4, 12.13], [5.66, 6.72, 12.01], [3.77, 5.34, 13.4], [5.66, 8.01, 13.4], [3.77, 8.01, 13.4], [5.66, 6.67, 14.73], [5.66, 9.34, 14.73], [3.77, 8.01, 16.07], [5.66, 5.34, 16.07], [3.77, 5.34, 16.07], [5.66, 9.34, 17.4], [5.66, 6.67, 17.4], [3.77, 5.34, 18.73], [5.66, 8.01, 18.73], [3.77, 8.01, 18.73], [5.65, 6.72, 20.13], [5.63, 9.4, 20.0], [3.8, 8.0, 21.37], [5.68, 5.34, 21.44], [3.77, 5.38, 21.47], [5.65, 9.22, 22.55], [5.76, 6.58, 22.87], [3.8, 5.35, 24.07], [5.67, 8.13, 24.06], [3.78, 7.9, 23.88], [5.65, 9.76, 25.03], [3.04, 8.7, 48.37], [5.32, 7.64, 49.16], [6.4, 8.4, 46.84], [6.41, 0.39, 46.7], [2.67, 8.42, 44.54], [5.19, 7.53, 44.58], [6.43, 8.41, 42.38], [6.43, 0.4, 42.38], [2.65, 8.41, 40.2], [5.17, 7.52, 40.2], [6.43, 8.41, 38.02], [6.43, 0.4, 38.02], [2.65, 8.41, 35.83], [5.17, 7.52, 35.83], [6.43, 8.41, 33.65], [6.43, 0.4, 33.65], [2.63, 8.41, 31.44], [5.18, 7.54, 31.41], [6.37, 8.2, 29.08], [6.32, 0.24, 29.28], [2.71, 8.68, 27.04], [5.09, 7.24, 26.85], [5.56, 5.14, 48.37], [0.29, 4.08, 49.16], [1.37, 4.84, 46.84], [1.38, 7.51, 46.7], [5.18, 4.86, 44.54], [0.16, 3.98, 44.58], [1.39, 4.85, 42.38], [1.39, 7.52, 42.38], [5.17, 4.85, 40.2], [0.14, 3.96, 40.2], [1.39, 4.85, 38.02], [1.39, 7.52, 38.02], [5.17, 4.85, 35.83], [0.14, 3.96, 35.83], [1.39, 4.85, 33.65], [1.39, 7.52, 33.65], [5.2, 4.88, 31.49], [0.14, 3.94, 31.54], [1.5, 4.97, 29.53], [1.43, 7.61, 29.19], [5.31, 4.57, 27.12], [0.27, 4.14, 27.45], [0.52, 1.58, 48.37], [2.81, 0.52, 49.16], [3.89, 1.28, 46.84], [3.89, 3.95, 46.7], [0.15, 1.3, 44.54], [2.67, 0.42, 44.58], [3.91, 1.29, 42.38], [3.91, 3.96, 42.38], [0.14, 1.29, 40.2], [2.65, 0.4, 40.2], [3.91, 1.29, 38.02], [3.91, 3.96, 38.02], [0.14, 1.29, 35.83], [2.65, 0.4, 35.83], [3.91, 1.29, 33.65], [3.91, 3.96, 33.65], [0.11, 1.25, 31.45], [2.63, 0.39, 31.51], [3.91, 1.38, 29.42], [3.94, 3.99, 29.34], [0.45, 1.62, 27.83], [2.78, 0.69, 27.12]], "largest_force_eV_per_A": 0.06}, "notes_on_the_results": {"warnings": ["LaAlO₃'s bare levels, and so the dipole, are those of its partly filled plane, and may be far from a real surface's. So may the line-up, where the crystals hardly bond."]}, "run_times": ["structure search with the learned potential PET-MAD and D3 (206 atoms): 616 s on 16 vCPUs (Intel Xeon).", "r²SCAN+rVV10 potentials and edges of a bulk crystal in our DFT code, 2 runs (2 to 5 atoms): 4 to 8 s each on 16 vCPUs (AMD EPYC).", "HSE06 band edges of a bulk crystal in our DFT code, 2 runs (2 to 5 atoms): 5 to 15 s each on 16 vCPUs (AMD EPYC).", "r²SCAN+rVV10 relaxation of a slab in our DFT code, 3 runs (66 to 206 atoms): 39 to 1,225 s each on 16 vCPUs (AMD EPYC).", "r²SCAN+rVV10 single point of a slab in our DFT code, 3 runs (66 to 206 atoms): 43 to 247 s each on 16 vCPUs (AMD EPYC, Intel Xeon)."]}